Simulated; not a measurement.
{"formula": "CaMg5", "space_group": "P6/mmm", "property": "orbital make-up of the electronic states", "method": {"name": "r²SCAN, with Löwdin's projections of the states", "program": "our DFT code", "known_error": "In our tests on 61 crystals, our DFT code and VASP agreed within 0.05 eV on a centre and 1 point on a share nine times in ten, but another choice of orbitals often changes a share by 10 to 60% of itself, and typically moves a centre by 0.1 eV, or by 0.3 for an early metal's d and 0.7 for a metal's p."}, "notes": ["Our DFT code projects the states on free atoms' orbitals, made orthogonal by Löwdin's method, and our own script averages over energy, so counts and shares are approximate.", "Densities of states are of both spins, and are converged to about 5%, except beside narrow peaks and in dips. Those at the Fermi level are averaged over about 0.1 eV, so beside a steep edge they take in its tail.", "The empty d shell of Ca is projected on for the shares, and not for the counts.", "The d shell of Ca is wide enough to take in part of the neighbours' states, so its weight at the Fermi level can be too high."], "caution": "Some of these results are doubtful; see the notes after them.", "structure": {"cell": {"a": 6.069, "c": 4.996}, "sites": [["Ca", "1a", 0, 0, 0], ["Mg", "2c", "1/3", "2/3", 0], ["Mg", "3g", 0.5, 0, 0.5]], "relaxed_in": "r²SCAN", "starting_structure": "a guess, made by putting other elements into another crystal's structure, and relaxing or resizing it with learned potentials"}, "values": {"states_at_the_fermi_level_per_eV_per_atom": 0.52, "mean_states_per_eV_per_atom_in_ranges_from_the_fermi_level": {"−1.5 to 0 eV": 0.48, "−0.3 to 0 eV": 0.52, "0 to 0.3 eV": 0.48, "0 to 1.5 eV": 0.47}, "shares_at_the_fermi_level_percent": {"Ca 3d": 30, "the rest": 70}, "states_at_the_fermi_level_per_eV_per_atom_of_its_element": {"Ca 3d": 0.94}}, "ground_state": {"method": "r²SCAN", "program": "our DFT code", "energy_above_hull_meV_per_atom": 45, "magnetic_order": "none"}, "notes_on_the_results": {"notes": ["This analysis names no shell of its elements.", "Within 1.5 eV of the Fermi level the density of states, per eV and atom and averaged over about 0.1 eV, is highest (0.69) at +1.05 eV. Within 1.5 eV of the Fermi level it is lowest (0.32) at +0.75 eV.", "The rest of the states lies in shells that aren't named, such as most elements' outer s, or in no orbital, as between the atoms. At the Fermi level it is so large that the named shells are a poor description. Most metals' empty p shells aren't projected on, so their neighbours' counts and shares take in part of that weight."]}, "run_times": {"this_property": ["Our DFT code, r²SCAN single point with density of states (6 atoms, 7×7×7 k-mesh, 13×13×13 k-mesh for the density of states): 13 s on 4 vCPUs (AMD EPYC)."]}}